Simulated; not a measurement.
{"formula": "Ca3Cu2", "space_group": "Cmc2_1", "property": "Bader charges", "method": {"name": "r²SCAN+rVV10, with Bader's analysis of an all-electron density by linearised augmented plane waves (LAPW), on the structure that was relaxed by PAW", "program": "The DFT code, after a first analysis in the DFT code", "known_error": "LAPW is used since a first analysis by PAW showed a very flat density between the atoms. There a small change of the density can create, remove or multiply the electrons outside the atoms, and the DFT code warns that even a small error or strain can change an atom's charge by over 1 e. We give no figure for LAPW's own error, and these values are for one functional, one volume and one k-mesh, and for its default basis. A larger basis can still change or remove a faint maximum."}, "notes": ["Sites are numbered by element in the order of the structure's list, and are given only where an element's atoms differ by 0.05 e or more.", "A Bader charge is not an oxidation state: in a salt it's usually smaller, and in an alloy it also counts how the atoms share the space.", "Our own script averages the atoms' charges, and gives any maximum of the density on a bond between two like atoms of a non-metal or metalloid to those atoms.", "Electrons between the atoms, as in an electride, count as an atom's unless the density has a maximum there."], "caution": "The crystal's structure or ground state is in some doubt; see the notes after the results.", "structure": {"cell": {"a": 4.149, "b": 22.192, "c": 5.934}, "sites": [["Ca", "4a", 0, 0.056, -0.0023], ["Ca", "4a", 0, 0.2258, 0.2389], ["Ca", "4a", 0, 0.3958, 0], ["Cu", "4a", 0, 0.1733, 0.766], ["Cu", "4a", 0, 0.3466, 0.4726]], "relaxed_in": "r²SCAN+rVV10", "starting_structure": "a guess, made by putting other elements into another crystal's structure, and relaxing or resizing it with learned potentials"}, "values": {"mean_charges_e": {"Ca": 1.09, "Cu": -1.53}, "charges_of_unlike_sites_e": {"Ca1": 0.88, "Ca2": 1.29, "Ca3": 1.1, "Cu1": -1.59, "Cu2": -1.47}, "mean_basin_volumes_Å3": {"Ca": 21.2, "Cu": 34.4}, "electrons_outside_the_atoms_per_formula_unit": 0.21}, "ground_state": {"method": "r²SCAN+rVV10", "program": "dft", "energy_above_hull_meV_per_atom": 0, "magnetic_order": "none"}, "notes_on_the_results": {"notes": ["The density has maxima away from the nuclei, whose 0.21 electrons per formula unit belong to no atom.", "Those maxima are faint: on the way to a nearby nucleus the density falls by at most 0.13%. The charges of a formula unit's atoms add up to the electrons outside the atoms, and so depend on them too.", "Without the faint maxima, the charge of one of Ca's sites would be about 0.11 e lower, by a rough estimate that shares each maximum equally among its nearest atoms.", "No other run in this record confirms LAPW's figures.", "The basins leave out 3% of the cell, where the density is under 0.001 electrons per bohr³ or belongs to no atom.", "The remaining notes are on the crystal's structure and ground state.", "Learned potentials relaxed some other structures of this formula and put them higher, and DFT didn't calculate them, so one may still be lower."]}, "run_times": {"this_property": ["r²SCAN+rVV10 single point with Bader charges (10 atoms, 336 k-points): 26 s on 16 vCPUs (AMD EPYC).", "r²SCAN+rVV10 all-electron LAPW single point with Bader charges (10 atoms, 336 k-points): 9.7 min on 4 vCPUs (Intel Xeon).", "Together these used 46 vCPU-minutes."]}}